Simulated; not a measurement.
{"material": "Pnma GeS(001) on P-4m2 HgCdTe₂(112) [zincblende (110)]", "family": "junctions of semiconductors and insulators", "design": {"substrate": "HgCdTe2", "film": "GeS", "fit": 1}, "method": "One abrupt interface between two stoichiometric slabs in vacuum, at 0 K, with the film strained to the substrate. Indices are on the axes of each space group's standard setting. Each crystal was relaxed beforehand in r²SCAN+rVV10 in VASP. The learned potential PET-MAD ranked its faces and endings, and with D3 chose the arrangement, and but for magnetic metals and some other magnets set the film's thinning and inner displacements and each slab's far face, which DFT holds as they are. r²SCAN+rVV10 in our DFT code (PAW, 480 eV, dipole correction) relaxed up to 6 Å on each side of the interface, and the same atoms of each slab alone, for up to three pairs of endings. The values are those of the pair with the highest work of separation less the cost of its two cuts, which is the potential's less what the bare slabs gain in DFT. Band edges are those of the unstrained bulk crystals in HSE06, plus any spin–orbit shift from r²SCAN in VASP, lined up by the atoms' potentials in each slab's middle, and followed to the interface along any field there.", "check_against_measurements": {"summary": "The valence offsets were compared with published measurements on 103 pairs, whatever face was measured, and the conduction offsets on 40, many of them derived from measured gaps. They were 0.91 and 0.93 eV off (root mean square). Half of the valence offsets were within 0.38 eV, but 19 missed by over 1 eV, and the worst by 3.9 eV. Sorted afterwards, those with a face that is said to be made neutral by a partly filled plane, or with a warning of a field, did no better than predicting no change, and those with a gap of over 6 eV were about 1.2 eV off. The work and the dipole are unchecked. About a fifth of the library was added after this comparison: most of its magnets, ordered alloys and semimetals, every crystal of over 24 atoms, and those with Pr, Nd or a noble gas.", "properties": {"valence offset": {"bar": "missed, with a mean error in a change of 0.92 eV, against a bar of 0.35 and 1.76 for predicting no change", "least_change_taken_as_resolved": "0.95 eV"}, "conduction offset": {"bar": "missed, with a mean error in a change of 0.70 eV, against a bar of 0.35 and 1.42 for predicting no change", "least_change_taken_as_resolved": "0.95 eV"}}}, "warnings": ["Spin–orbit coupling may close or invert HgCdTe₂'s gap, which these edges don't allow for, so they may be out by a few tenths of an eV.", "HgCdTe₂ is a small ordered cell, which stands for a crystal whose mixed atoms are usually disordered. Its gap and band edges may differ from a random one's by a few tenths of an eV.", "Nothing tests how far the two crystals would react in time, or whether this interface could be grown. Other faces, endings or oxygen contents can give very different values."], "caution": "Some of these results are doubtful; see the notes after them.", "substrate": {"formula": "HgCdTe2", "space_group": "P-4m2", "lattice_lengths_A": [4.609, 4.609, 6.555], "face": "(112)", "cells_in_the_ending": 1, "outer_planes_before_relaxing": "HgCdTe₂, HgCdTe₂ at 2.3 Å", "on_the_relaxed_bare_face": "each element's outermost atom lies at a depth of 0.0 Å for Te, 0.8 Å for Hg and 0.9 Å for Cd", "hse06_gap_eV": 0.43, "r2scan_rvv10_gap_without_spin_orbit_coupling_eV": 0.29, "spin_orbit_coupling_included": true, "bare_ionisation_energy_eV": 5.16, "bare_electron_affinity_eV": 4.73}, "film": {"formula": "GeS", "space_group": "Pnma", "lattice_lengths_A": [10.519, 3.602, 4.409], "face": "(001)", "cells_in_the_ending": 1, "outer_planes_before_relaxing": "Ge, S₂ at 1.6 Å, Ge at 2.2 Å", "on_the_relaxed_bare_face": "each element's outermost atom lies at a depth of 0.0 Å for Ge and 1.2 Å for S", "note": "The lattice lengths are the unstrained crystal's, and the bare levels the strained film's.", "hse06_gap_eV": 1.69, "r2scan_rvv10_gap_without_spin_orbit_coupling_eV": 1.3, "spin_orbit_coupling_included": true, "bare_ionisation_energy_eV": 5.08, "bare_electron_affinity_eV": 3.39}, "fit": "3 cells of GeS(001) on 2 of HgCdTe₂(112), with [010] along [20-1], in 120.5 Å² and 200 atoms; the film is strained by +4.7% and +1.3% in the plane and −4.6% along its normal", "values": {"valence_offset_eV": 0.28, "conduction_offset_eV": 1.53, "work_of_separation_J_per_m2": 0.21, "shortest_distance_across_A": 2.71, "interface_dipole_eV": 0.2, "alignment": "staggered (type II), with the lower conduction edge in HgCdTe₂ and the higher valence edge in GeS"}, "standard_errors": {"valence_offset_eV": 0.2, "conduction_offset_eV": 0.2, "interface_dipole_eV": 0.2}, "definitions": {"valence_offset_eV": "The film's valence edge less the substrate's.", "conduction_offset_eV": "The film's conduction edge less the substrate's.", "work_of_separation_J_per_m2": "The energy to part the interface into two relaxed slabs, with the film still strained.", "shortest_distance_across_A": "The shortest distance between an atom of the substrate and one of the film.", "interface_dipole_eV": "How far joining raises the film's levels against the substrate's, from where a common vacuum level puts them.", "standard_errors": "Rough allowances for tied endings, a field in a slab, charge in r²SCAN's bands or a semimetal's gap on the k-mesh. They aren't statistical, and leave out the method's own error."}, "search": ["the learned potential PET-MAD, with D3's dispersion, relaxed 32 placings, and has a work of separation of 0.22 J/m² for this one", "HgCdTe₂ ends, before relaxing and in one cell of its face, in HgCdTe₂, HgCdTe₂ at 2.3 Å", "GeS ends, before relaxing and in one cell of its face, in Ge, S₂ at 1.6 Å, Ge at 2.2 Å", "HgCdTe₂'s indices are on its ordered cell's axes, and its (112) is the (110) face of its parent zincblende"], "other_endings": [], "bonding": "shortest distance across 2.71 Å (Ge–Cd, the film's atom first); contacts within 1.17 times their covalent radii and 0.7 Å of both atoms' shortest: Ge–Cd 0.8 per nm² at 2.71 Å, Ge–Te 0.8 per nm² at 2.87 Å", "structure": {"cell_A": [[6.518, 9.244, 0.0], [-6.518, 9.244, 0.0], [0.0, 0.0, 60.48]], "symbols": "Te Hg Cd Te Te Hg Cd Te Te Hg Cd Te Te Hg Cd Te Te Hg Cd Te Te Hg Cd Te Te Hg Cd Te Te Hg Cd Te Te Hg Cd Te Te Hg Cd Te Te Hg Cd Te Te Hg Cd Te Te Hg Cd Te Te Hg Cd Te Te Hg Cd Te Te Hg Cd Te Te Hg Cd Te Te Hg Cd Te Te Hg Cd Te Te Hg Cd Te Ge S S Ge Ge S S Ge Ge S S Ge Ge S S Ge Ge S S Ge Ge S S Ge Ge S S Ge Ge S S Ge Ge S S Ge Ge S S Ge Ge S S Ge Ge S S Ge Ge S S Ge Ge S S Ge Ge S S Ge Ge S S Ge Ge S S Ge Ge S S Ge Ge S S Ge Ge S S Ge Ge S S Ge Ge S S Ge Ge S S Ge Ge S S Ge Ge S S Ge Ge S S Ge Ge S S Ge Ge S S Ge Ge S S Ge Ge S S Ge", "substrate_atoms": 80, "positions_from_the_learned_potential_A": [[4.77, 6.88, 7.89], [-0.45, 9.22, 8.71], [-0.44, 4.57, 8.73], [-1.79, 11.52, 7.93], [1.7, 4.58, 10.49], [3.41, 6.88, 10.33], [-3.2, 11.49, 10.37], [1.68, 9.18, 10.48], [-1.63, 11.47, 12.75], [0.0, 4.54, 12.76], [0.0, 9.17, 12.76], [-1.63, 16.1, 12.76], [1.63, 9.17, 15.06], [-3.26, 11.49, 15.07], [3.26, 6.87, 15.07], [1.63, 4.56, 15.07], [-1.63, 16.12, 17.37], [0.0, 9.19, 17.38], [0.0, 4.57, 17.38], [-1.63, 11.51, 17.38], [1.63, 4.58, 19.68], [3.26, 6.89, 19.69], [-3.26, 11.52, 19.69], [1.63, 9.21, 19.69], [-1.63, 11.52, 21.99], [0.0, 4.6, 22.0], [0.0, 9.22, 22.0], [-1.63, 16.16, 22.0], [1.63, 9.23, 24.31], [-3.26, 11.54, 24.31], [3.26, 6.92, 24.31], [1.63, 4.61, 24.32], [-1.38, 16.25, 26.39], [-6.23, 9.41, 26.84], [0.05, 4.59, 26.68], [-1.63, 11.45, 26.64], [1.48, 4.54, 29.16], [3.19, 6.28, 28.08], [-3.7, 11.42, 28.49], [-5.01, 9.13, 29.34], [-1.75, 6.88, 7.89], [6.07, 9.22, 8.71], [-0.44, 13.81, 8.73], [4.72, 11.52, 7.93], [1.7, 13.82, 10.49], [-3.11, 6.88, 10.33], [3.31, 11.49, 10.37], [-4.84, 9.18, 10.48], [4.89, 11.47, 12.75], [0.0, 13.79, 12.76], [0.0, 18.41, 12.76], [-1.63, 6.86, 12.76], [-4.89, 9.17, 15.06], [3.26, 11.49, 15.07], [-3.26, 6.87, 15.07], [1.63, 13.81, 15.07], [-1.63, 6.88, 17.37], [0.0, 18.44, 17.38], [0.0, 13.81, 17.38], [4.89, 11.51, 17.38], [1.63, 13.82, 19.68], [-3.26, 6.89, 19.69], [3.26, 11.52, 19.69], [-4.89, 9.21, 19.69], [4.89, 11.52, 21.99], [-0.0, 13.84, 22.0], [0.0, 18.46, 22.0], [-1.63, 6.91, 22.0], [-4.89, 9.23, 24.31], [3.26, 11.54, 24.31], [-3.26, 6.92, 24.31], [1.63, 13.86, 24.32], [-1.63, 6.89, 26.65], [0.09, 9.17, 26.72], [-0.03, 13.77, 26.54], [-1.61, 2.32, 26.65], [1.16, 13.88, 29.06], [-3.68, 6.76, 28.5], [2.89, 11.73, 28.57], [2.05, 8.99, 28.7], [0.29, 17.47, 52.59], [0.57, 1.1, 51.34], [-0.21, 13.22, 51.36], [-1.4, 2.49, 50.9], [0.67, 14.89, 49.77], [4.23, 10.05, 49.35], [2.6, 13.53, 49.27], [-0.34, 17.93, 48.66], [1.75, 11.82, 47.71], [0.46, 1.18, 47.11], [-0.16, 13.17, 47.04], [-1.47, 2.54, 46.53], [0.69, 14.86, 45.47], [4.19, 10.09, 44.96], [2.64, 13.5, 44.94], [6.13, 8.73, 44.43], [1.78, 11.81, 43.37], [0.47, 1.18, 42.86], [-0.16, 13.17, 42.83], [-1.47, 2.54, 42.33], [0.69, 14.86, 41.26], [4.19, 10.09, 40.75], [2.64, 13.5, 40.73], [6.13, 8.73, 40.22], [1.78, 11.81, 39.16], [0.47, 1.18, 38.65], [-0.16, 13.17, 38.63], [-1.47, 2.54, 38.12], [0.69, 14.86, 37.05], [4.18, 10.09, 36.55], [2.59, 13.48, 36.53], [6.1, 8.73, 35.91], [1.83, 11.78, 35.0], [0.48, 1.22, 34.36], [-0.15, 13.11, 34.25], [-1.44, 2.6, 33.93], [0.74, 14.79, 32.73], [4.24, 10.1, 32.36], [2.78, 13.44, 32.5], [2.67, 11.4, 31.25], [-1.88, 14.39, 52.59], [4.91, 7.26, 51.34], [-2.38, 10.14, 51.36], [2.94, 8.65, 50.9], [-1.5, 11.81, 49.77], [2.06, 6.97, 49.35], [0.42, 10.45, 49.27], [-2.52, 14.85, 48.66], [-0.42, 8.74, 47.71], [4.8, 7.34, 47.11], [-2.33, 10.09, 47.04], [2.87, 8.7, 46.53], [-1.48, 11.78, 45.47], [2.01, 7.01, 44.96], [0.47, 10.42, 44.94], [3.95, 5.65, 44.43], [-0.39, 8.73, 43.37], [4.81, 7.34, 42.86], [-2.33, 10.09, 42.83], [2.87, 8.7, 42.33], [-1.48, 11.78, 41.26], [2.01, 7.01, 40.75], [0.47, 10.42, 40.73], [3.95, 5.65, 40.22], [-0.39, 8.73, 39.16], [4.81, 7.34, 38.65], [-2.33, 10.09, 38.63], [2.87, 8.7, 38.12], [-1.48, 11.78, 37.05], [2.02, 6.99, 36.55], [0.45, 10.42, 36.52], [3.94, 5.64, 35.87], [-0.34, 8.73, 34.9], [4.77, 7.35, 34.34], [-2.24, 10.11, 34.19], [2.84, 8.71, 33.82], [-1.37, 11.78, 32.65], [2.06, 7.1, 32.15], [0.69, 10.44, 32.08], [0.4, 8.31, 30.87], [-4.06, 11.31, 52.59], [2.74, 4.18, 51.34], [-4.56, 7.05, 51.36], [0.77, 5.57, 50.9], [-3.68, 8.73, 49.77], [-0.11, 3.89, 49.35], [-1.75, 7.37, 49.27], [-4.69, 11.77, 48.66], [-2.6, 5.66, 47.71], [2.63, 4.26, 47.11], [-4.51, 7.0, 47.04], [0.7, 5.62, 46.53], [-3.65, 8.7, 45.47], [-0.16, 3.92, 44.96], [-1.71, 7.34, 44.94], [1.78, 2.57, 44.43], [-2.57, 5.64, 43.37], [2.64, 4.26, 42.86], [-4.51, 7.0, 42.83], [0.7, 5.62, 42.33], [-3.65, 8.7, 41.26], [-0.16, 3.92, 40.75], [-1.71, 7.34, 40.73], [1.78, 2.57, 40.22], [-2.57, 5.64, 39.16], [2.64, 4.26, 38.65], [-4.51, 7.0, 38.63], [0.7, 5.62, 38.12], [-3.65, 8.7, 37.05], [-0.14, 3.93, 36.54], [-1.7, 7.39, 36.44], [1.8, 2.59, 35.89], [-2.55, 5.71, 34.83], [2.63, 4.28, 34.27], [-4.6, 6.96, 34.38], [0.73, 5.69, 33.76], [-3.64, 8.59, 32.76], [-0.25, 3.98, 32.26], [-1.76, 7.13, 32.59], [-1.99, 5.27, 31.17]], "relaxed_positions_A": [[4.77, 6.88, 7.89], [-0.45, 9.22, 8.71], [-0.44, 4.57, 8.73], [-1.79, 11.52, 7.93], [1.7, 4.58, 10.49], [3.41, 6.88, 10.33], [-3.2, 11.49, 10.37], [1.68, 9.18, 10.48], [-1.63, 11.47, 12.75], [0.0, 4.54, 12.76], [0.0, 9.17, 12.76], [-1.63, 16.1, 12.76], [1.63, 9.17, 15.06], [-3.26, 11.49, 15.07], [3.26, 6.87, 15.07], [1.63, 4.56, 15.07], [-1.63, 16.12, 17.37], [0.0, 9.19, 17.38], [0.0, 4.57, 17.38], [-1.63, 11.51, 17.38], [1.63, 4.58, 19.68], [3.26, 6.89, 19.69], [-3.26, 11.52, 19.69], [1.63, 9.21, 19.69], [-1.63, 11.52, 21.99], [0.0, 4.6, 22.0], [0.0, 9.22, 22.0], [-1.63, 16.16, 22.0], [1.63, 9.23, 24.31], [-3.26, 11.54, 24.31], [3.26, 6.92, 24.31], [1.63, 4.61, 24.32], [-1.38, 16.25, 26.38], [-6.24, 9.42, 26.84], [0.07, 4.59, 26.71], [-1.62, 11.43, 26.63], [1.5, 4.56, 29.17], [3.15, 6.37, 28.08], [-3.7, 11.46, 28.47], [-5.02, 9.18, 29.33], [-1.75, 6.88, 7.89], [6.07, 9.22, 8.71], [-0.44, 13.81, 8.73], [4.72, 11.52, 7.93], [1.7, 13.82, 10.49], [-3.11, 6.88, 10.33], [3.31, 11.49, 10.37], [-4.84, 9.18, 10.48], [4.89, 11.47, 12.75], [0.0, 13.79, 12.76], [0.0, 18.41, 12.76], [-1.63, 6.86, 12.76], [-4.89, 9.17, 15.06], [3.26, 11.49, 15.07], [-3.26, 6.87, 15.07], [1.63, 13.81, 15.07], [-1.63, 6.88, 17.37], [0.0, 18.44, 17.38], [0.0, 13.81, 17.38], [4.89, 11.51, 17.38], [1.63, 13.82, 19.68], [-3.26, 6.89, 19.69], [3.26, 11.52, 19.69], [-4.89, 9.21, 19.69], [4.89, 11.52, 21.99], [0.0, 13.84, 22.0], [0.0, 18.46, 22.0], [-1.63, 6.91, 22.0], [-4.89, 9.23, 24.31], [3.26, 11.54, 24.31], [-3.26, 6.92, 24.31], [1.63, 13.86, 24.32], [-1.64, 6.88, 26.64], [0.1, 9.14, 26.75], [-0.05, 13.78, 26.55], [-1.62, 2.34, 26.65], [1.15, 13.92, 29.04], [-3.74, 6.84, 28.45], [2.91, 11.79, 28.62], [2.07, 9.04, 28.69], [0.3, 17.47, 52.54], [0.58, 1.1, 51.29], [-0.2, 13.22, 51.31], [-1.39, 2.49, 50.85], [0.68, 14.9, 49.72], [4.24, 10.05, 49.3], [2.6, 13.53, 49.22], [-0.33, 17.93, 48.61], [1.76, 11.82, 47.66], [0.46, 1.18, 47.06], [-0.15, 13.17, 46.99], [-1.46, 2.54, 46.48], [0.7, 14.86, 45.42], [4.19, 10.09, 44.91], [2.65, 13.51, 44.89], [6.13, 8.73, 44.38], [1.79, 11.81, 43.32], [0.48, 1.18, 42.81], [-0.15, 13.17, 42.78], [-1.46, 2.54, 42.28], [0.7, 14.86, 41.21], [4.19, 10.09, 40.7], [2.65, 13.51, 40.68], [6.13, 8.73, 40.17], [1.79, 11.81, 39.11], [0.48, 1.18, 38.6], [-0.15, 13.17, 38.58], [-1.46, 2.54, 38.07], [0.7, 14.86, 37.0], [4.18, 10.09, 36.5], [2.6, 13.49, 36.46], [6.11, 8.74, 35.89], [1.83, 11.77, 34.95], [0.49, 1.21, 34.33], [-0.16, 13.11, 34.25], [-1.42, 2.58, 33.95], [0.76, 14.8, 32.74], [4.26, 10.1, 32.36], [2.8, 13.43, 32.54], [2.7, 11.41, 31.29], [-1.88, 14.39, 52.54], [4.92, 7.26, 51.29], [-2.38, 10.14, 51.31], [2.95, 8.65, 50.85], [-1.5, 11.81, 49.72], [2.07, 6.97, 49.3], [0.43, 10.45, 49.22], [-2.51, 14.85, 48.61], [-0.42, 8.74, 47.66], [4.81, 7.35, 47.06], [-2.32, 10.09, 46.99], [2.88, 8.7, 46.48], [-1.47, 11.78, 45.42], [2.02, 7.01, 44.91], [0.47, 10.42, 44.89], [3.96, 5.65, 44.38], [-0.38, 8.73, 43.32], [4.82, 7.34, 42.81], [-2.32, 10.09, 42.78], [2.88, 8.7, 42.28], [-1.47, 11.78, 41.21], [2.02, 7.01, 40.7], [0.47, 10.42, 40.68], [3.96, 5.65, 40.17], [-0.38, 8.73, 39.11], [4.82, 7.34, 38.6], [-2.32, 10.09, 38.58], [2.88, 8.7, 38.07], [-1.47, 11.78, 37.0], [2.02, 7.0, 36.51], [0.45, 10.41, 36.46], [3.93, 5.65, 35.86], [-0.34, 8.7, 34.88], [4.79, 7.35, 34.31], [-2.25, 10.09, 34.17], [2.86, 8.7, 33.82], [-1.35, 11.75, 32.63], [2.04, 7.09, 32.12], [0.73, 10.42, 32.12], [0.38, 8.32, 30.89], [-4.05, 11.31, 52.54], [2.75, 4.18, 51.29], [-4.55, 7.06, 51.31], [0.78, 5.57, 50.85], [-3.67, 8.73, 49.72], [-0.11, 3.89, 49.3], [-1.74, 7.37, 49.22], [-4.68, 11.77, 48.61], [-2.59, 5.66, 47.66], [2.64, 4.26, 47.06], [-4.5, 7.0, 46.99], [0.71, 5.62, 46.48], [-3.64, 8.7, 45.42], [-0.15, 3.92, 44.91], [-1.7, 7.34, 44.89], [1.79, 2.57, 44.38], [-2.56, 5.65, 43.32], [2.65, 4.26, 42.81], [-4.5, 7.0, 42.78], [0.71, 5.62, 42.28], [-3.64, 8.7, 41.21], [-0.15, 3.92, 40.7], [-1.7, 7.34, 40.68], [1.79, 2.57, 40.17], [-2.56, 5.65, 39.11], [2.65, 4.26, 38.6], [-4.5, 7.0, 38.58], [0.71, 5.62, 38.07], [-3.64, 8.7, 37.0], [-0.14, 3.93, 36.5], [-1.7, 7.39, 36.42], [1.8, 2.6, 35.87], [-2.53, 5.67, 34.84], [2.63, 4.3, 34.26], [-4.56, 6.98, 34.36], [0.73, 5.7, 33.75], [-3.58, 8.56, 32.72], [-0.23, 3.96, 32.27], [-1.69, 7.13, 32.55], [-1.97, 5.21, 31.18]], "largest_force_eV_per_A": 0.031}, "notes_on_the_results": {"warnings": ["In r²SCAN's narrower gaps the two crystals' bands overlap, so charge that passes between them may make the offsets too small."]}, "run_times": ["structure search with the learned potential PET-MAD and D3 (200 atoms): 586 s on 16 vCPUs (AMD EPYC).", "r²SCAN+rVV10 potentials and edges of a bulk crystal in our DFT code, 2 runs (4 to 8 atoms): 4 to 6 s each on 16 vCPUs (AMD EPYC, Intel Xeon).", "HSE06 band edges of a bulk crystal in our DFT code, 2 runs (4 to 8 atoms): 6 to 8 s each on 16 vCPUs (AMD EPYC).", "r²SCAN+rVV10 relaxation of a slab in our DFT code, 3 runs (80 to 200 atoms): 152 to 1,352 s each on 16 vCPUs (AMD EPYC).", "r²SCAN+rVV10 single point of a slab in our DFT code, 3 runs (80 to 200 atoms): 53 to 324 s each on 16 vCPUs (AMD EPYC)."]}